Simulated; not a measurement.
{"material": "Pnnm FeP₂(001) on C2/c SnNb₂O₆(100)", "family": "junctions of semiconductors and insulators", "design": {"substrate": "SnNb2O6", "film": "FeP2", "fit": 1}, "method": "One abrupt interface between two stoichiometric slabs in vacuum, at 0 K, with the film strained to the substrate. Indices are on the axes of each space group's standard setting. Each crystal was relaxed beforehand in r²SCAN+rVV10 in VASP. The learned potential PET-MAD ranked its faces and endings, and with D3 chose the arrangement, and but for magnetic metals and some other magnets set the film's thinning and inner displacements and each slab's far face, which DFT holds as they are. r²SCAN+rVV10 in our DFT code (PAW, 480 eV, dipole correction) relaxed up to 6 Å on each side of the interface, and the same atoms of each slab alone, for up to three pairs of endings. The values are those of the pair with the highest work of separation less the cost of its two cuts, which is the potential's less what the bare slabs gain in DFT. Band edges are those of the unstrained bulk crystals in HSE06, plus any spin–orbit shift from r²SCAN in VASP, lined up by the atoms' potentials in each slab's middle, and followed to the interface along any field there.", "check_against_measurements": {"summary": "The valence offsets were compared with published measurements on 103 pairs, whatever face was measured, and the conduction offsets on 40, many of them derived from measured gaps. They were 0.91 and 0.93 eV off (root mean square). Half of the valence offsets were within 0.38 eV, but 19 missed by over 1 eV, and the worst by 3.9 eV. Sorted afterwards, those with a face that is said to be made neutral by a partly filled plane, or with a warning of a field, did no better than predicting no change, and those with a gap of over 6 eV were about 1.2 eV off. The work and the dipole are unchecked. About a fifth of the library was added after this comparison: most of its magnets, ordered alloys and semimetals, every crystal of over 24 atoms, and those with Pr, Nd or a noble gas.", "properties": {"valence offset": {"bar": "missed, with a mean error in a change of 0.92 eV, against a bar of 0.35 and 1.76 for predicting no change", "least_change_taken_as_resolved": "0.95 eV"}, "conduction offset": {"bar": "missed, with a mean error in a change of 0.70 eV, against a bar of 0.35 and 1.42 for predicting no change", "least_change_taken_as_resolved": "0.95 eV"}}}, "known_limit": "Our DFT code often warns that a k-mesh, which is shifted off Γ, lacks the crystal's symmetry. For 107 bulk crystals with that warning, the HSE06 gaps were within 0.1 eV of VASP's. Its effect on the slabs is untested.", "warnings": ["Nothing tests how far the two crystals would react in time, or whether this interface could be grown. Other faces, endings or oxygen contents can give very different values."], "caution": "Some of these results are doubtful; see the notes after them.", "substrate": {"formula": "SnNb2O6", "space_group": "C2/c", "lattice_lengths_A": [17.081, 4.876, 5.55], "face": "(100)", "cells_in_the_ending": 1, "outer_planes_before_relaxing": "Sn, O₂ at 1.2 Å, O₂ at 2.4 Å, Nb₂ at 2.9 Å (the cut goes through a plane of Sn₂, and leaves it partly filled, with Sn)", "on_the_relaxed_bare_face": "each element's outermost atom lies at a depth of 0.0 Å for Sn, 0.8 Å for O and 2.4 Å for Nb", "hse06_gap_eV": 2.48, "r2scan_rvv10_gap_without_spin_orbit_coupling_eV": 1.91, "spin_orbit_coupling_included": true, "bare_ionisation_energy_eV": 5.57, "bare_electron_affinity_eV": 3.09}, "film": {"formula": "FeP2", "space_group": "Pnnm", "lattice_lengths_A": [4.918, 5.621, 2.711], "face": "(001)", "cells_in_the_ending": 1, "outer_planes_before_relaxing": "FeP₂, FeP₂ at 1.4 Å, FeP₂ at 2.7 Å", "on_the_relaxed_bare_face": "each element's outermost atom lies at a depth of 0.0 Å for P and 0.0 Å for Fe", "note": "The lattice lengths are the unstrained crystal's, and the bare levels the strained film's.", "hse06_gap_eV": 1.61, "r2scan_rvv10_gap_without_spin_orbit_coupling_eV": 0.68, "spin_orbit_coupling_included": false, "bare_ionisation_energy_eV": 5.71, "bare_electron_affinity_eV": 4.09}, "fit": "1 cell of FeP₂(001) on 1 of SnNb₂O₆(100), with [100] along [010], in 27.1 Å² and 105 atoms; the film is strained by −0.9% and −1.3% in the plane and +0.9% along its normal", "values": {"valence_offset_eV": 0.99, "conduction_offset_eV": 0.13, "work_of_separation_J_per_m2": 1.0, "shortest_distance_across_A": 1.7, "interface_dipole_eV": 1.13, "alignment": "between types I and II, as the two conduction edges are nearly level"}, "standard_errors": {}, "definitions": {"valence_offset_eV": "The film's valence edge less the substrate's.", "conduction_offset_eV": "The film's conduction edge less the substrate's.", "work_of_separation_J_per_m2": "The energy to part the interface into two relaxed slabs, with the film still strained.", "shortest_distance_across_A": "The shortest distance between an atom of the substrate and one of the film.", "interface_dipole_eV": "How far joining raises the film's levels against the substrate's, from where a common vacuum level puts them."}, "search": ["the learned potential PET-MAD, with D3's dispersion, relaxed 32 placings, and has a work of separation of 1.08 J/m² for this one", "SnNb₂O₆ ends, before relaxing and in one cell of its face, in Sn, O₂ at 1.2 Å, O₂ at 2.4 Å, Nb₂ at 2.9 Å (the cut goes through a plane of Sn₂, and leaves it partly filled, with Sn)", "FeP₂ ends, before relaxing and in one cell of its face, in FeP₂, FeP₂ at 1.4 Å, FeP₂ at 2.7 Å"], "other_endings": [], "bonding": "shortest distance across 1.70 Å (P–O, the film's atom first); contacts within 1.17 times their covalent radii and 0.7 Å of both atoms' shortest: P–O 3.7 per nm² at 1.70 Å, Fe–O 3.7 per nm² at 2.00 Å, P–Sn 7.4 per nm² at 2.57–2.73 Å, Fe–Sn 3.7 per nm² at 2.66 Å", "structure": {"cell_A": [[4.876, 0.0, 0.0], [0.0, 5.55, 0.0], [0.0, 0.0, 61.44]], "symbols": "Sn O O O O Nb Nb O O O O Nb Nb O O O O Sn Sn O O O O Nb Nb O O O O Nb Nb O O O O Sn Sn O O O O Nb Nb O O O O Nb Nb O O O O Sn Fe P P Fe P P Fe P P Fe P P Fe P P Fe P P Fe P P Fe P P Fe P P Fe P P Fe P P Fe P P Fe P P Fe P P Fe P P Fe P P Fe P P", "substrate_atoms": 54, "positions_from_the_learned_potential_A": [[1.0, 0.71, 6.9], [1.97, 4.57, 7.68], [2.61, 1.7, 7.8], [0.11, 2.81, 8.85], [4.8, 0.15, 8.75], [1.27, 4.15, 9.31], [3.53, 1.46, 9.35], [2.19, 0.39, 10.24], [2.71, 3.18, 10.21], [0.25, 4.39, 11.21], [4.6, 1.6, 11.27], [1.17, 0.62, 12.12], [3.71, 3.4, 12.12], [2.24, 2.05, 12.57], [2.64, 4.83, 12.57], [0.39, 0.19, 13.77], [4.49, 2.97, 13.77], [3.74, 1.09, 15.01], [1.14, 3.86, 15.01], [4.49, 4.76, 16.24], [0.39, 1.98, 16.24], [2.64, 2.9, 17.44], [2.24, 0.12, 17.44], [3.71, 4.33, 17.9], [1.17, 1.55, 17.9], [4.57, 0.59, 18.75], [0.31, 3.37, 18.75], [2.75, 4.51, 19.8], [2.13, 1.73, 19.8], [3.61, 0.77, 20.65], [1.27, 3.55, 20.65], [4.67, 2.2, 21.11], [0.2, 4.98, 21.11], [2.83, 0.34, 22.31], [2.05, 3.12, 22.31], [1.3, 1.24, 23.55], [3.58, 4.01, 23.55], [2.05, 4.91, 24.78], [2.83, 2.13, 24.78], [0.2, 3.05, 25.98], [4.67, 0.27, 25.98], [1.26, 4.5, 26.41], [3.6, 1.71, 26.43], [2.13, 0.77, 27.34], [2.74, 3.53, 27.28], [0.31, 4.7, 28.37], [4.54, 1.86, 28.39], [1.24, 0.85, 29.27], [3.8, 3.59, 29.09], [2.13, 2.42, 29.66], [2.58, 5.08, 29.68], [0.55, 0.71, 31.08], [4.32, 3.36, 30.83], [1.81, 3.72, 31.57], [4.25, 3.18, 54.51], [3.45, 5.17, 54.54], [0.17, 1.18, 54.53], [1.82, 0.4, 53.27], [0.98, 3.9, 53.31], [2.65, 2.44, 53.31], [4.25, 3.17, 51.87], [3.42, 5.21, 51.9], [0.21, 1.13, 51.9], [1.82, 0.39, 50.54], [0.98, 3.89, 50.55], [2.65, 2.45, 50.55], [4.25, 3.17, 49.19], [3.42, 5.22, 49.19], [0.21, 1.12, 49.19], [1.82, 0.39, 47.82], [0.98, 3.89, 47.82], [2.65, 2.44, 47.82], [4.25, 3.17, 46.46], [3.42, 5.22, 46.45], [0.21, 1.12, 46.45], [1.82, 0.39, 45.09], [0.98, 3.89, 45.09], [2.65, 2.44, 45.09], [4.25, 3.17, 43.72], [3.42, 5.22, 43.72], [0.21, 1.12, 43.72], [1.82, 0.39, 42.35], [0.98, 3.89, 42.35], [2.65, 2.44, 42.35], [4.25, 3.17, 40.99], [3.42, 5.22, 40.98], [0.21, 1.12, 40.98], [1.82, 0.39, 39.62], [0.98, 3.89, 39.62], [2.65, 2.44, 39.62], [4.25, 3.17, 38.25], [3.42, 5.22, 38.25], [0.21, 1.12, 38.25], [1.82, 0.4, 36.91], [0.98, 3.89, 36.91], [2.64, 2.44, 36.9], [4.24, 3.17, 35.54], [3.42, 5.24, 35.54], [0.21, 1.14, 35.55], [1.78, 0.42, 34.2], [0.95, 3.92, 34.24], [2.67, 2.45, 34.15], [4.27, 3.2, 32.81], [3.48, 5.25, 33.05], [0.23, 1.12, 32.67]], "relaxed_positions_A": [[1.0, 0.71, 6.9], [1.97, 4.57, 7.68], [2.61, 1.7, 7.8], [0.11, 2.81, 8.85], [4.8, 0.15, 8.75], [1.27, 4.15, 9.31], [3.53, 1.46, 9.35], [2.19, 0.39, 10.24], [2.71, 3.18, 10.21], [0.25, 4.39, 11.21], [4.6, 1.6, 11.27], [1.17, 0.62, 12.12], [3.71, 3.4, 12.12], [2.24, 2.05, 12.57], [2.64, 4.83, 12.57], [0.39, 0.19, 13.77], [4.49, 2.97, 13.77], [3.74, 1.09, 15.01], [1.14, 3.86, 15.01], [4.49, 4.76, 16.24], [0.39, 1.98, 16.24], [2.64, 2.9, 17.44], [2.24, 0.12, 17.44], [3.71, 4.33, 17.9], [1.17, 1.55, 17.9], [4.57, 0.59, 18.75], [0.31, 3.37, 18.75], [2.75, 4.51, 19.8], [2.13, 1.73, 19.8], [3.61, 0.77, 20.65], [1.27, 3.55, 20.65], [4.67, 2.2, 21.11], [0.2, 4.98, 21.11], [2.83, 0.34, 22.31], [2.05, 3.12, 22.31], [1.3, 1.24, 23.55], [3.58, 4.01, 23.55], [2.05, 4.91, 24.78], [2.83, 2.13, 24.78], [0.2, 3.05, 25.98], [4.67, 0.27, 25.98], [1.26, 4.48, 26.44], [3.6, 1.69, 26.44], [2.12, 0.78, 27.3], [2.74, 3.52, 27.27], [0.34, 4.68, 28.37], [4.54, 1.85, 28.37], [1.25, 0.85, 29.26], [3.79, 3.6, 29.12], [2.11, 2.44, 29.67], [2.66, 5.13, 29.59], [0.6, 0.62, 31.06], [4.3, 3.31, 30.83], [1.79, 3.74, 31.68], [4.26, 3.11, 54.57], [3.46, 5.11, 54.59], [0.18, 1.11, 54.58], [1.82, 0.34, 53.33], [0.98, 3.84, 53.37], [2.66, 2.38, 53.37], [4.26, 3.11, 51.93], [3.42, 5.15, 51.96], [0.22, 1.07, 51.95], [1.82, 0.33, 50.6], [0.98, 3.83, 50.6], [2.65, 2.38, 50.6], [4.25, 3.11, 49.25], [3.42, 5.16, 49.25], [0.22, 1.06, 49.25], [1.82, 0.33, 47.88], [0.98, 3.83, 47.88], [2.65, 2.38, 47.88], [4.25, 3.11, 46.51], [3.42, 5.16, 46.51], [0.22, 1.06, 46.51], [1.82, 0.33, 45.14], [0.98, 3.83, 45.15], [2.65, 2.38, 45.15], [4.25, 3.11, 43.78], [3.42, 5.16, 43.78], [0.22, 1.06, 43.78], [1.82, 0.33, 42.41], [0.98, 3.83, 42.41], [2.65, 2.38, 42.41], [4.25, 3.11, 41.04], [3.42, 5.16, 41.04], [0.22, 1.06, 41.04], [1.82, 0.33, 39.67], [0.98, 3.83, 39.68], [2.65, 2.38, 39.68], [4.25, 3.11, 38.31], [3.42, 5.16, 38.31], [0.22, 1.06, 38.31], [1.82, 0.33, 36.94], [0.98, 3.83, 36.96], [2.66, 2.37, 36.94], [4.25, 3.09, 35.59], [3.42, 5.15, 35.59], [0.21, 1.06, 35.58], [1.8, 0.35, 34.22], [0.97, 3.85, 34.28], [2.69, 2.38, 34.14], [4.34, 3.14, 32.83], [3.48, 5.18, 32.98], [0.27, 1.06, 32.67]], "largest_force_eV_per_A": 0.026}, "notes_on_the_results": {"warnings": ["SnNb₂O₆'s bare levels, and so the dipole, are those of its partly filled plane, and may be far from a real surface's. So may the line-up, where the crystals hardly bond.", "Alone, the slab of FeP₂ has states deep in its gap, as a face that isn't fully reconstructed does. Its bare levels, the dipole and the work may therefore be far from a real surface's, and so may the line-up where the crystals hardly bond.", "The joined cell has next to no gap in r²SCAN, so the offsets depend on how the states there are filled.", "The crystals have begun to react or mix, and the values include that. These atoms have lost at least half of their shortest bonds to their own crystal, and are bonded to the other: 1 O of SnNb₂O₆ (from Sn to Fe)."]}, "run_times": ["structure search with the learned potential PET-MAD and D3 (105 atoms): 229 s on 16 vCPUs (AMD EPYC).", "r²SCAN+rVV10 potentials and edges of a bulk crystal in our DFT code, 2 runs (6 to 18 atoms): 7 to 25 s each on 16 vCPUs (AMD EPYC, Intel Xeon).", "HSE06 band edges of a bulk crystal in our DFT code (18 atoms): 12 s on 60 vCPUs (AMD EPYC).", "HSE06 band edges of a bulk crystal in our DFT code (6 atoms): 6 s on 16 vCPUs (AMD EPYC).", "r²SCAN+rVV10 relaxation of a slab in our DFT code, 3 runs (51 to 105 atoms): 69 to 574 s each on 16 vCPUs (AMD EPYC).", "r²SCAN+rVV10 single point of a slab in our DFT code, 3 runs (51 to 105 atoms): 26 to 91 s each on 16 vCPUs (AMD EPYC)."]}